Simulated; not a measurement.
{"series": "Selective deposition: HfCl₄ [hafnium tetrachloride] on a layer of MeSH [methanethiol] on each surface", "what_changes": "the surface", "about": "These values are gathered from the members' own records, and the series may have further members that aren't given here. A pair of members is compared in the methods that have both. The methods disagree on it if two put it in opposite orders, each by more than any stated margin, and it's otherwise too close to tell if one is within that margin. Signs are counted likewise. A percentage is null where the mean size is within the margin. Agreement between methods doesn't show that they're right.", "quantities": [{"quantity": "the whole precursor's adsorption energy on the full layer, in eV", "methods_and_checks": ["Plane-wave PAW DFT on slabs in the DFT code. Learned potentials proposed the structures, r²SCAN+rVV10 converged them, and any other method is a single point on those. Energies have no zero-point terms. Each member has the fastest of its searched reactions, by transition-state theory at 250 °C and 10 Pa, so the sort can change along the series. A product can fall back until its by-product leaves, or until a further step uses it up, which is assumed to take a second. An H atom that splits off an arriving molecule on a metal is assumed not to return. The layer is one packing in a small periodic cell, on an ideal slab, and a missing molecule repeats in every cell. A real layer has a range of gaps, and boundaries and dirt, and can spread aside to make room. A co-reactant can also change it, as by hydrolysing a silane's remaining ligands. So these numbers don't say whether a real film grows. No barrier in a layer has been checked against a measurement. Forty cases on layers were searched again, from another seed and with twice the effort. In r²SCAN+rVV10, 76 bound states moved by 0.06 eV on average (5% of the binding), and three were lower by 0.2 to 0.9 eV. 126 reactions' tops moved by 0.15 eV (13% of their mean distance from the gas's level): 12 were lower by 0.2 to 1.3 eV, and 14 higher by 0.2 to 1.0. So the fastest rate at 250 °C moved over a hundredfold on 17 of 75 faces. Both searches share their potentials and their rules for sites, and can miss the same path. These are calculated steps on ideal slabs, and no forecast of whether or where a film grows, even where the methods agree. A rule that we built on such steps called 22 of 50 published cases of selective deposition rightly (44%), where always saying “no selectivity” gets 25."], "members": [{"member": "amorphous HfO₂ with 6.7 OH per nm²", "r²SCAN+rVV10": -1.56, "rev-vdW-DF2": -1.26, "optB88-vdW": -1.5, "HSE06-D3(BJ)": -1.78, "ωB97M-V": -1.76}, {"member": "bare Ru(0001)", "r²SCAN+rVV10": -1.24, "rev-vdW-DF2": -0.75, "optB88-vdW": -0.88}]}, {"quantity": "the energy of the fastest reaction's top on the full layer, from the reactants, in eV"}, {"quantity": "the whole precursor's adsorption energy on the layer with one molecule missing, in eV", "methods_and_checks": ["Plane-wave PAW DFT on slabs in the DFT code. Learned potentials proposed the structures, r²SCAN+rVV10 converged them, and any other method is a single point on those. Energies have no zero-point terms. Each member has the fastest of its searched reactions, by transition-state theory at 250 °C and 10 Pa, so the sort can change along the series. A product can fall back until its by-product leaves, or until a further step uses it up, which is assumed to take a second. An H atom that splits off an arriving molecule on a metal is assumed not to return. The layer is one packing in a small periodic cell, on an ideal slab, and a missing molecule repeats in every cell. A real layer has a range of gaps, and boundaries and dirt, and can spread aside to make room. A co-reactant can also change it, as by hydrolysing a silane's remaining ligands. So these numbers don't say whether a real film grows. No barrier in a layer has been checked against a measurement. Forty cases on layers were searched again, from another seed and with twice the effort. In r²SCAN+rVV10, 76 bound states moved by 0.06 eV on average (5% of the binding), and three were lower by 0.2 to 0.9 eV. 126 reactions' tops moved by 0.15 eV (13% of their mean distance from the gas's level): 12 were lower by 0.2 to 1.3 eV, and 14 higher by 0.2 to 1.0. So the fastest rate at 250 °C moved over a hundredfold on 17 of 75 faces. Both searches share their potentials and their rules for sites, and can miss the same path. These are calculated steps on ideal slabs, and no forecast of whether or where a film grows, even where the methods agree. A rule that we built on such steps called 22 of 50 published cases of selective deposition rightly (44%), where always saying “no selectivity” gets 25."], "members": [{"member": "amorphous HfO₂ with 6.7 OH per nm²", "r²SCAN+rVV10": -1.58, "rev-vdW-DF2": -1.25, "optB88-vdW": -1.53, "HSE06-D3(BJ)": -1.87, "ωB97M-V": -1.78}, {"member": "bare Ru(0001)", "r²SCAN+rVV10": -1.91, "rev-vdW-DF2": -1.45, "optB88-vdW": -1.56}]}, {"quantity": "the energy of the fastest reaction's top on the layer with one molecule missing, from the reactants, in eV"}]}